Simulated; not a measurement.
{"material": "R-3m MgAl₂Se₄(0001) on I4₁/a SrWO₄(101)", "family": "junctions of semiconductors and insulators", "design": {"substrate": "SrWO4", "film": "MgAl2Se4", "fit": 1}, "method": "One abrupt interface between two stoichiometric slabs in vacuum, at 0 K, with the film strained to the substrate. Indices are on the axes of each space group's standard setting. Each crystal was relaxed beforehand in r²SCAN+rVV10 in VASP. The learned potential PET-MAD ranked its faces and endings, and with D3 chose the arrangement, and but for magnetic metals and some other magnets set the film's thinning and inner displacements and each slab's far face, which DFT holds as they are. r²SCAN+rVV10 in our DFT code (PAW, 480 eV, dipole correction) relaxed up to 6 Å on each side of the interface, and the same atoms of each slab alone, for up to three pairs of endings. The values are those of the pair with the highest work of separation less the cost of its two cuts, which is the potential's less what the bare slabs gain in DFT. Band edges are those of the unstrained bulk crystals in HSE06, plus any spin–orbit shift from r²SCAN in VASP, lined up by the atoms' potentials in each slab's middle, and followed to the interface along any field there.", "check_against_measurements": {"summary": "The valence offsets were compared with published measurements on 103 pairs, whatever face was measured, and the conduction offsets on 40, many of them derived from measured gaps. They were 0.91 and 0.93 eV off (root mean square). Half of the valence offsets were within 0.38 eV, but 19 missed by over 1 eV, and the worst by 3.9 eV. Sorted afterwards, those with a face that is said to be made neutral by a partly filled plane, or with a warning of a field, did no better than predicting no change, and those with a gap of over 6 eV were about 1.2 eV off. The work and the dipole are unchecked. About a fifth of the library was added after this comparison: most of its magnets, ordered alloys and semimetals, every crystal of over 24 atoms, and those with Pr, Nd or a noble gas.", "properties": {"valence offset": {"bar": "missed, with a mean error in a change of 0.92 eV, against a bar of 0.35 and 1.76 for predicting no change", "least_change_taken_as_resolved": "0.95 eV"}, "conduction offset": {"bar": "missed, with a mean error in a change of 0.70 eV, against a bar of 0.35 and 1.42 for predicting no change", "least_change_taken_as_resolved": "0.95 eV"}}}, "known_limit": "Our DFT code often warns that a k-mesh, which is shifted off Γ, lacks the crystal's symmetry. For 107 bulk crystals with that warning, the HSE06 gaps were within 0.1 eV of VASP's. Its effect on the slabs is untested.", "warnings": ["Nothing tests how far the two crystals would react in time, or whether this interface could be grown. Other faces, endings or oxygen contents can give very different values."], "substrate": {"formula": "SrWO4", "space_group": "I4_1/a", "lattice_lengths_A": [5.406, 5.406, 11.843], "face": "(101)", "cells_in_the_ending": 1, "outer_planes_before_relaxing": "SrO, O at 0.5 Å, O at 0.9 Å, WO at 1.4 Å", "on_the_relaxed_bare_face": "each element's outermost atom lies at a depth of 0.0 Å for O, 0.3 Å for Sr and 1.2 Å for W", "hse06_gap_eV": 5.95, "r2scan_rvv10_gap_without_spin_orbit_coupling_eV": 4.91, "spin_orbit_coupling_included": true, "bare_ionisation_energy_eV": 6.68, "bare_electron_affinity_eV": 0.73}, "film": {"formula": "MgAl2Se4", "space_group": "R-3m", "lattice_lengths_A": [3.874, 3.874, 38.571], "face": "(0001)", "cells_in_the_ending": 1, "outer_planes_before_relaxing": "Se, Al at 1.1 Å", "on_the_relaxed_bare_face": "each element's outermost atom lies at a depth of 0.0 Å for Se, 1.0 Å for Al and 4.7 Å for Mg", "note": "The lattice lengths are the unstrained crystal's, and the bare levels the strained film's.", "hse06_gap_eV": 1.96, "r2scan_rvv10_gap_without_spin_orbit_coupling_eV": 1.75, "spin_orbit_coupling_included": true, "bare_ionisation_energy_eV": 5.44, "bare_electron_affinity_eV": 3.49}, "fit": "8 cells of MgAl₂Se₄(0001) on 3 of SrWO₄(101), with [5-4-10] along [1-3-1], in 105.6 Å² and 256 atoms; the film is strained by +4.7% and −3.0% in the plane and −0.2% along its normal", "values": {"valence_offset_eV": 1.38, "conduction_offset_eV": -2.61, "work_of_separation_J_per_m2": 0.26, "shortest_distance_across_A": 3.2, "interface_dipole_eV": 0.14, "alignment": "straddling (type I), with the lower conduction edge in MgAl₂Se₄ and the higher valence edge in MgAl₂Se₄"}, "standard_errors": {}, "definitions": {"valence_offset_eV": "The film's valence edge less the substrate's.", "conduction_offset_eV": "The film's conduction edge less the substrate's.", "work_of_separation_J_per_m2": "The energy to part the interface into two relaxed slabs, with the film still strained.", "shortest_distance_across_A": "The shortest distance between an atom of the substrate and one of the film.", "interface_dipole_eV": "How far joining raises the film's levels against the substrate's, from where a common vacuum level puts them."}, "search": ["the learned potential PET-MAD, with D3's dispersion, relaxed 32 placings, and has a work of separation of 0.29 J/m² for this one", "SrWO₄ ends, before relaxing and in one cell of its face, in SrO, O at 0.5 Å, O at 0.9 Å, WO at 1.4 Å", "MgAl₂Se₄ ends, before relaxing and in one cell of its face, in Se, Al at 1.1 Å"], "other_endings": [], "bonding": "shortest distance across 3.20 Å (Se–O, the film's atom first); contacts within 1.17 times their covalent radii and 0.7 Å of both atoms' shortest: Se–Sr 2.8 per nm² at 3.23–3.52 Å", "structure": {"cell_A": [[8.109, 6.509, 0.0], [-8.109, 6.509, 0.0], [0.0, 0.0, 57.6]], "symbols": "Sr O O O W O O W O O O Sr Sr O O O W O O W O O O Sr Sr O O O W O O W O O O Sr Sr O O O W O O W O O O Sr Sr O O O W O O W O O O Sr Sr O O O W O O W O O O Sr Sr O O O W O O W O O O Sr Sr O O O W O O W O O O Sr Sr O O O W O O W O O O Sr Sr O O O W O O W O O O Sr Sr O O O W O O W O O O Sr Sr O O O W O O W O O O Sr Se Al Se Mg Se Al Se Se Al Se Mg Se Al Se Se Al Se Mg Se Al Se Se Al Se Mg Se Al Se Se Al Se Mg Se Al Se Se Al Se Mg Se Al Se Se Al Se Mg Se Al Se Se Al Se Mg Se Al Se Se Al Se Mg Se Al Se Se Al Se Mg Se Al Se Se Al Se Mg Se Al Se Se Al Se Mg Se Al Se Se Al Se Mg Se Al Se Se Al Se Mg Se Al Se Se Al Se Mg Se Al Se Se Al Se Mg Se Al Se", "substrate_atoms": 144, "positions_from_the_learned_potential_A": [[0.06, 7.89, 7.27], [-3.77, 5.99, 6.98], [0.66, 10.23, 7.39], [3.41, 9.23, 7.91], [-0.0, 11.69, 8.15], [-6.73, 6.29, 8.47], [1.44, 7.74, 9.26], [2.71, 8.97, 9.51], [-3.53, 4.8, 9.71], [1.92, 10.4, 10.24], [-1.39, 8.4, 10.59], [-5.41, 6.25, 10.71], [-0.0, 10.1, 11.94], [1.43, 7.98, 12.05], [-7.33, 5.98, 12.42], [-4.63, 5.08, 12.83], [2.7, 7.41, 13.17], [-1.43, 8.63, 13.47], [1.43, 10.0, 14.1], [-5.41, 4.71, 14.4], [1.93, 7.03, 14.74], [-6.18, 6.14, 15.15], [-4.13, 4.14, 15.52], [-0.0, 8.53, 15.63], [-0.0, 12.34, 16.86], [1.43, 10.23, 16.97], [-1.93, 8.22, 17.34], [0.78, 7.33, 17.75], [2.7, 9.65, 18.09], [-4.13, 4.36, 18.38], [-6.68, 5.74, 19.02], [0.0, 6.96, 19.32], [1.93, 9.28, 19.65], [-0.78, 8.38, 20.06], [-4.13, 6.38, 20.41], [0.0, 10.77, 20.59], [2.71, 8.11, 21.78], [-6.72, 5.96, 21.91], [-4.62, 3.96, 22.26], [0.83, 9.56, 22.76], [-5.43, 5.37, 23.01], [1.26, 6.61, 23.22], [-1.38, 8.08, 23.99], [-0.01, 9.2, 24.31], [-6.15, 5.11, 24.6], [-0.67, 10.65, 25.07], [1.05, 8.4, 25.48], [-2.73, 6.47, 25.21], [-5.34, 7.89, 7.27], [7.05, 5.99, 6.98], [3.36, 3.72, 7.39], [-1.99, 9.23, 7.91], [2.7, 5.18, 8.15], [4.09, 6.29, 8.47], [-3.97, 7.74, 9.26], [-2.69, 8.97, 9.51], [-0.83, 11.31, 9.71], [4.62, 3.89, 10.24], [1.32, 1.89, 10.59], [5.4, 6.25, 10.71], [2.7, 3.59, 11.94], [-3.98, 7.98, 12.05], [3.48, 5.98, 12.42], [6.18, 5.08, 12.83], [-2.7, 7.41, 13.17], [1.27, 2.12, 13.47], [4.13, 3.49, 14.1], [5.41, 4.71, 14.4], [-3.48, 7.03, 14.74], [4.63, 6.14, 15.15], [-1.43, 10.64, 15.52], [-5.41, 8.53, 15.63], [2.7, 5.83, 16.86], [4.13, 3.72, 16.97], [0.78, 1.71, 17.34], [-4.63, 7.33, 17.75], [-2.7, 9.65, 18.09], [-1.43, 10.87, 18.38], [4.13, 5.74, 19.02], [-5.41, 6.96, 19.32], [-3.48, 9.28, 19.65], [1.93, 1.88, 20.06], [6.67, 6.38, 20.42], [2.72, 4.26, 20.6], [-2.71, 8.11, 21.78], [4.1, 5.96, 21.93], [-1.92, 10.47, 22.27], [3.52, 3.03, 22.8], [5.41, 5.39, 23.01], [-4.17, 6.62, 23.23], [1.29, 1.56, 24.04], [2.7, 2.65, 24.35], [4.7, 5.12, 24.6], [2.08, 4.1, 25.14], [-4.35, 8.33, 25.51], [8.04, 6.49, 25.31], [5.47, 7.89, 7.27], [1.64, 5.99, 6.98], [-2.05, 3.72, 7.39], [0.71, 2.72, 7.91], [-2.7, 5.18, 8.15], [-1.32, 6.29, 8.47], [-1.26, 1.23, 9.26], [0.01, 2.46, 9.51], [1.88, 4.8, 9.71], [-0.78, 3.89, 10.24], [4.02, 8.4, 10.59], [-0.0, 6.25, 10.71], [-2.7, 3.59, 11.94], [-1.27, 1.47, 12.05], [-1.93, 5.98, 12.42], [0.78, 5.08, 12.83], [0.0, 0.9, 13.17], [3.98, 8.63, 13.47], [-1.27, 3.49, 14.1], [-0.0, 4.71, 14.4], [7.33, 7.03, 14.74], [-0.78, 6.14, 15.15], [1.27, 4.14, 15.52], [5.41, 8.53, 15.63], [-2.7, 5.83, 16.86], [-1.27, 3.72, 16.97], [3.48, 8.22, 17.34], [6.18, 7.33, 17.75], [-0.0, 3.14, 18.09], [1.27, 4.36, 18.38], [-1.27, 5.74, 19.02], [5.41, 6.96, 19.32], [-0.78, 2.77, 19.65], [4.63, 8.38, 20.06], [1.27, 6.38, 20.42], [-2.7, 4.25, 20.58], [0.01, 1.59, 21.79], [-1.33, 5.95, 21.92], [0.79, 3.96, 22.26], [-1.86, 3.04, 22.76], [-0.01, 5.38, 22.98], [6.69, 6.62, 23.26], [4.03, 8.07, 24.0], [-2.71, 2.69, 24.31], [-0.69, 5.1, 24.59], [-3.39, 4.16, 25.02], [-1.65, 1.94, 25.51], [2.65, 6.47, 25.21], [-5.89, 8.29, 50.62], [-3.86, 7.25, 49.57], [-3.86, 7.51, 47.3], [2.22, 2.03, 45.88], [-5.89, 6.31, 44.45], [-3.86, 9.66, 42.17], [2.22, 2.11, 41.13], [-5.88, 6.29, 37.8], [2.23, 1.99, 36.76], [2.22, 2.09, 34.47], [-3.86, 9.62, 33.04], [-3.87, 7.39, 31.6], [-3.9, 7.7, 29.34], [-3.85, 9.88, 28.27], [-3.86, 5.03, 50.62], [-1.83, 3.99, 49.57], [-1.83, 4.25, 47.3], [-3.86, 5.28, 45.88], [4.25, 9.56, 44.45], [-1.83, 6.41, 42.17], [-3.86, 5.36, 41.13], [4.25, 9.54, 37.8], [-3.85, 5.25, 36.76], [-3.86, 5.34, 34.47], [-1.83, 6.37, 33.04], [-1.83, 4.14, 31.6], [-1.83, 4.33, 29.32], [-1.84, 6.61, 28.36], [-1.83, 1.78, 50.62], [0.19, 0.74, 49.57], [0.2, 1.0, 47.3], [-1.83, 2.03, 45.88], [6.28, 6.31, 44.45], [0.19, 3.15, 42.17], [-1.83, 2.11, 41.13], [6.28, 6.29, 37.8], [-1.83, 1.99, 36.76], [-1.83, 2.09, 34.47], [0.2, 3.11, 33.04], [0.2, 0.89, 31.63], [0.2, 1.16, 29.36], [0.2, 3.34, 28.25], [0.19, 11.54, 50.62], [2.22, 10.5, 49.57], [2.22, 10.76, 47.3], [0.2, 11.79, 45.88], [0.2, 9.56, 44.45], [-5.89, 6.41, 42.17], [0.19, 11.87, 41.13], [0.2, 9.54, 37.8], [0.2, 11.76, 36.76], [0.2, 11.85, 34.47], [-5.89, 6.37, 33.04], [2.23, 10.65, 31.61], [2.22, 10.88, 29.34], [-5.91, 6.6, 28.29], [2.22, 8.29, 50.62], [4.25, 7.25, 49.57], [4.25, 7.51, 47.3], [2.22, 8.54, 45.88], [2.22, 6.31, 44.45], [-3.86, 3.15, 42.17], [2.22, 8.62, 41.13], [2.23, 6.29, 37.8], [2.23, 8.5, 36.76], [2.22, 8.6, 34.47], [-3.86, 3.11, 33.04], [4.26, 7.39, 31.62], [4.28, 7.68, 29.36], [-3.87, 3.34, 28.26], [4.25, 5.03, 50.62], [-1.83, 10.5, 49.57], [-1.83, 10.76, 47.3], [4.25, 5.28, 45.88], [-3.86, 9.56, 44.45], [6.27, 6.41, 42.17], [4.25, 5.36, 41.13], [-3.86, 9.54, 37.8], [4.25, 5.25, 36.76], [4.25, 5.34, 34.47], [6.28, 6.37, 33.04], [-1.83, 10.65, 31.63], [-1.84, 10.88, 29.36], [6.3, 6.59, 28.32], [-1.83, 8.29, 50.62], [0.19, 7.25, 49.57], [0.2, 7.51, 47.3], [-1.83, 8.54, 45.88], [-1.83, 6.31, 44.45], [0.19, 9.66, 42.17], [-1.83, 8.62, 41.13], [-1.83, 6.29, 37.8], [-1.83, 8.5, 36.76], [-1.83, 8.6, 34.47], [0.2, 9.62, 33.04], [0.19, 7.39, 31.62], [0.19, 7.7, 29.35], [0.19, 9.87, 28.29], [0.19, 5.03, 50.62], [2.22, 3.99, 49.57], [2.22, 4.25, 47.3], [0.2, 5.28, 45.88], [0.2, 3.05, 44.45], [2.22, 6.41, 42.17], [0.19, 5.36, 41.13], [0.2, 3.04, 37.8], [0.2, 5.25, 36.76], [0.2, 5.34, 34.47], [2.22, 6.37, 33.04], [2.22, 4.14, 31.62], [2.22, 4.33, 29.34], [2.23, 6.6, 28.4]], "relaxed_positions_A": [[0.06, 7.89, 7.27], [-3.77, 5.99, 6.98], [0.66, 10.23, 7.39], [3.41, 9.23, 7.91], [-0.0, 11.69, 8.15], [-6.73, 6.29, 8.47], [1.44, 7.74, 9.26], [2.71, 8.97, 9.51], [-3.53, 4.8, 9.71], [1.92, 10.4, 10.24], [-1.39, 8.4, 10.59], [-5.41, 6.25, 10.71], [0.0, 10.1, 11.94], [1.43, 7.98, 12.05], [-7.33, 5.98, 12.42], [-4.63, 5.08, 12.83], [2.7, 7.41, 13.17], [-1.43, 8.63, 13.47], [1.43, 10.0, 14.1], [-5.41, 4.71, 14.4], [1.93, 7.03, 14.74], [-6.18, 6.14, 15.15], [-4.13, 4.14, 15.52], [0.0, 8.53, 15.63], [0.0, 12.34, 16.86], [1.43, 10.23, 16.97], [-1.93, 8.22, 17.34], [0.78, 7.33, 17.75], [2.7, 9.65, 18.09], [-4.13, 4.36, 18.38], [-6.68, 5.74, 19.02], [0.0, 6.96, 19.32], [1.93, 9.28, 19.65], [-0.78, 8.38, 20.06], [-4.14, 6.38, 20.42], [0.0, 10.77, 20.57], [2.71, 8.11, 21.76], [-6.72, 5.96, 21.91], [-4.61, 3.96, 22.27], [0.84, 9.57, 22.76], [-5.43, 5.38, 23.0], [1.26, 6.63, 23.21], [-1.37, 8.07, 23.98], [0.0, 9.19, 24.31], [-6.14, 5.11, 24.59], [-0.66, 10.64, 25.08], [1.07, 8.39, 25.48], [-2.73, 6.46, 25.19], [-5.34, 7.89, 7.27], [7.05, 5.99, 6.98], [3.36, 3.72, 7.39], [-1.99, 9.23, 7.91], [2.7, 5.18, 8.15], [4.09, 6.29, 8.47], [-3.97, 7.74, 9.26], [-2.69, 8.97, 9.51], [-0.83, 11.31, 9.71], [4.62, 3.89, 10.24], [1.32, 1.89, 10.59], [5.4, 6.25, 10.71], [2.7, 3.59, 11.94], [-3.98, 7.98, 12.05], [3.48, 5.98, 12.42], [6.18, 5.08, 12.83], [-2.7, 7.41, 13.17], [1.27, 2.12, 13.47], [4.13, 3.49, 14.1], [5.41, 4.71, 14.4], [-3.48, 7.03, 14.74], [4.63, 6.14, 15.15], [-1.43, 10.64, 15.52], [-5.41, 8.53, 15.63], [2.7, 5.83, 16.86], [4.13, 3.72, 16.97], [0.78, 1.71, 17.34], [-4.63, 7.33, 17.75], [-2.7, 9.65, 18.09], [-1.43, 10.87, 18.38], [4.13, 5.74, 19.02], [-5.41, 6.96, 19.32], [-3.48, 9.28, 19.65], [1.93, 1.88, 20.06], [6.67, 6.37, 20.43], [2.71, 4.25, 20.58], [-2.71, 8.11, 21.76], [4.09, 5.96, 21.93], [-1.91, 10.47, 22.27], [3.53, 3.04, 22.8], [5.41, 5.39, 23.0], [-4.17, 6.63, 23.23], [1.31, 1.56, 24.04], [2.71, 2.64, 24.35], [4.72, 5.12, 24.6], [2.09, 4.09, 25.15], [-4.34, 8.33, 25.51], [8.04, 6.47, 25.27], [5.47, 7.89, 7.27], [1.64, 5.99, 6.98], [-2.05, 3.72, 7.39], [0.71, 2.72, 7.91], [-2.7, 5.18, 8.15], [-1.32, 6.29, 8.47], [-1.26, 1.23, 9.26], [0.01, 2.46, 9.51], [1.88, 4.8, 9.71], [-0.78, 3.89, 10.24], [4.02, 8.4, 10.59], [-0.0, 6.25, 10.71], [-2.7, 3.59, 11.94], [-1.27, 1.47, 12.05], [-1.93, 5.98, 12.42], [0.78, 5.08, 12.83], [0.0, 0.9, 13.17], [3.98, 8.63, 13.47], [-1.27, 3.49, 14.1], [0.0, 4.71, 14.4], [7.33, 7.03, 14.74], [-0.78, 6.14, 15.15], [1.27, 4.14, 15.52], [5.41, 8.53, 15.63], [-2.7, 5.83, 16.86], [-1.27, 3.72, 16.97], [3.48, 8.22, 17.34], [6.18, 7.33, 17.75], [0.0, 3.14, 18.09], [1.27, 4.36, 18.38], [-1.27, 5.74, 19.02], [5.41, 6.96, 19.32], [-0.78, 2.77, 19.65], [4.63, 8.38, 20.06], [1.26, 6.37, 20.43], [-2.7, 4.25, 20.57], [0.01, 1.6, 21.77], [-1.33, 5.95, 21.92], [0.8, 3.96, 22.27], [-1.86, 3.04, 22.76], [-0.01, 5.38, 22.98], [6.68, 6.63, 23.25], [4.04, 8.07, 24.0], [-2.7, 2.68, 24.3], [-0.68, 5.11, 24.59], [-3.37, 4.15, 25.03], [-1.63, 1.93, 25.5], [2.65, 6.45, 25.18], [-5.89, 8.3, 50.61], [-3.86, 7.26, 49.56], [-3.86, 7.53, 47.29], [2.22, 2.05, 45.87], [-5.89, 6.32, 44.44], [-3.86, 9.68, 42.16], [2.22, 2.13, 41.12], [-5.89, 6.31, 37.79], [2.22, 2.01, 36.75], [2.22, 2.11, 34.46], [-3.86, 9.64, 33.04], [-3.87, 7.41, 31.59], [-3.89, 7.69, 29.32], [-3.85, 9.88, 28.27], [-3.86, 5.05, 50.61], [-1.84, 4.01, 49.56], [-1.83, 4.27, 47.29], [-3.86, 5.3, 45.87], [4.25, 9.58, 44.44], [-1.84, 6.42, 42.16], [-3.86, 5.38, 41.12], [4.25, 9.56, 37.79], [-3.86, 5.26, 36.75], [-3.86, 5.36, 34.46], [-1.83, 6.39, 33.04], [-1.83, 4.15, 31.59], [-1.83, 4.33, 29.31], [-1.84, 6.6, 28.34], [-1.84, 1.79, 50.61], [0.19, 0.75, 49.56], [0.19, 1.02, 47.29], [-1.83, 2.05, 45.87], [6.28, 6.32, 44.44], [0.19, 3.17, 42.16], [-1.84, 2.13, 41.12], [6.28, 6.31, 37.79], [-1.83, 2.01, 36.75], [-1.83, 2.11, 34.46], [0.19, 3.13, 33.04], [0.2, 0.9, 31.62], [0.2, 1.16, 29.35], [0.2, 3.33, 28.24], [0.19, 11.56, 50.61], [2.22, 10.52, 49.56], [2.22, 10.78, 47.29], [0.19, 11.81, 45.87], [0.19, 9.58, 44.44], [-5.89, 6.42, 42.16], [0.19, 11.89, 41.12], [0.2, 9.56, 37.79], [0.2, 11.77, 36.75], [0.19, 11.87, 34.46], [-5.89, 6.39, 33.04], [2.23, 10.67, 31.61], [2.21, 10.88, 29.32], [-5.91, 6.6, 28.28], [2.22, 8.3, 50.61], [4.25, 7.26, 49.56], [4.25, 7.53, 47.29], [2.22, 8.56, 45.87], [2.22, 6.32, 44.44], [-3.86, 3.17, 42.16], [2.22, 8.63, 41.12], [2.22, 6.31, 37.79], [2.22, 8.52, 36.75], [2.22, 8.62, 34.46], [-3.86, 3.13, 33.04], [4.26, 7.41, 31.62], [4.28, 7.68, 29.35], [-3.87, 3.34, 28.26], [4.25, 5.05, 50.61], [-1.84, 10.52, 49.56], [-1.83, 10.78, 47.29], [4.25, 5.3, 45.87], [-3.86, 9.58, 44.44], [6.27, 6.42, 42.16], [4.25, 5.38, 41.12], [-3.86, 9.56, 37.79], [4.25, 5.26, 36.75], [4.25, 5.36, 34.46], [6.28, 6.39, 33.04], [-1.83, 10.66, 31.63], [-1.83, 10.88, 29.35], [6.29, 6.59, 28.32], [-1.84, 8.3, 50.61], [0.19, 7.26, 49.56], [0.19, 7.53, 47.29], [-1.83, 8.56, 45.87], [-1.83, 6.32, 44.44], [0.19, 9.68, 42.16], [-1.84, 8.63, 41.12], [-1.83, 6.31, 37.79], [-1.83, 8.52, 36.75], [-1.83, 8.62, 34.46], [0.19, 9.64, 33.04], [0.19, 7.41, 31.6], [0.2, 7.69, 29.33], [0.18, 9.87, 28.28], [0.19, 5.05, 50.61], [2.22, 4.01, 49.56], [2.22, 4.27, 47.29], [0.19, 5.3, 45.87], [0.19, 3.07, 44.44], [2.22, 6.42, 42.16], [0.19, 5.38, 41.12], [0.2, 3.05, 37.79], [0.2, 5.26, 36.75], [0.19, 5.36, 34.46], [2.22, 6.39, 33.04], [2.22, 4.15, 31.61], [2.23, 4.33, 29.33], [2.23, 6.6, 28.38]], "largest_force_eV_per_A": 0.039}, "run_times": ["structure search with the learned potential PET-MAD and D3 (256 atoms): 446 s on 16 vCPUs (AMD EPYC).", "r²SCAN+rVV10 potentials and edges of a bulk crystal in our DFT code, 2 runs (7 to 12 atoms): 6 to 10 s each on 16 vCPUs (AMD EPYC).", "HSE06 band edges of a bulk crystal in our DFT code, 2 runs (7 to 12 atoms): 10 to 15 s each on 16 vCPUs (AMD EPYC, Intel Xeon).", "r²SCAN+rVV10 relaxation of a slab in our DFT code, 3 runs (112 to 256 atoms): 75 to 795 s each on 16 vCPUs (AMD EPYC, Intel Xeon).", "r²SCAN+rVV10 single point of a slab in our DFT code, 3 runs (112 to 256 atoms): 47 to 396 s each on 16 vCPUs (AMD EPYC, Intel Xeon)."]}